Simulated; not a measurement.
{"material": "I4₁/amd HfSiO₄(101) on Fm-3m Li₃Sb(110)", "family": "junctions of semiconductors and insulators", "design": {"substrate": "Li3Sb", "film": "HfSiO4", "fit": 1}, "method": "One abrupt interface between two stoichiometric slabs in vacuum, at 0 K, with the film strained to the substrate. Indices are on the axes of each space group's standard setting. Each crystal was relaxed beforehand in r²SCAN+rVV10 in VASP. The learned potential PET-MAD ranked its faces and endings, and with D3 chose the arrangement, and but for magnetic metals and some other magnets set the film's thinning and inner displacements and each slab's far face, which DFT holds as they are. r²SCAN+rVV10 in our DFT code (PAW, 480 eV, dipole correction) relaxed up to 6 Å on each side of the interface, and the same atoms of each slab alone, for up to three pairs of endings. The values are those of the pair with the highest work of separation less the cost of its two cuts, which is the potential's less what the bare slabs gain in DFT. Band edges are those of the unstrained bulk crystals in HSE06, plus any spin–orbit shift from r²SCAN in VASP, lined up by the atoms' potentials in each slab's middle, and followed to the interface along any field there.", "check_against_measurements": {"summary": "The valence offsets were compared with published measurements on 103 pairs, whatever face was measured, and the conduction offsets on 40, many of them derived from measured gaps. They were 0.91 and 0.93 eV off (root mean square). Half of the valence offsets were within 0.38 eV, but 19 missed by over 1 eV, and the worst by 3.9 eV. Sorted afterwards, those with a face that is said to be made neutral by a partly filled plane, or with a warning of a field, did no better than predicting no change, and those with a gap of over 6 eV were about 1.2 eV off. The work and the dipole are unchecked. About a fifth of the library was added after this comparison: most of its magnets, ordered alloys and semimetals, every crystal of over 24 atoms, and those with Pr, Nd or a noble gas.", "properties": {"valence offset": {"bar": "missed, with a mean error in a change of 0.92 eV, against a bar of 0.35 and 1.76 for predicting no change", "least_change_taken_as_resolved": "0.95 eV"}, "conduction offset": {"bar": "missed, with a mean error in a change of 0.70 eV, against a bar of 0.35 and 1.42 for predicting no change", "least_change_taken_as_resolved": "0.95 eV"}}}, "known_limit": "Our DFT code often warns that a k-mesh, which is shifted off Γ, lacks the crystal's symmetry. For 107 bulk crystals with that warning, the HSE06 gaps were within 0.1 eV of VASP's. Its effect on the slabs is untested.", "warnings": ["Nothing tests how far the two crystals would react in time, or whether this interface could be grown. Other faces, endings or oxygen contents can give very different values."], "caution": "Some of these results are doubtful; see the notes after them.", "substrate": {"formula": "Li3Sb", "space_group": "Fm-3m", "lattice_lengths_A": [6.526, 6.526, 6.526], "face": "(110)", "cells_in_the_ending": 1, "outer_planes_before_relaxing": "Li₃Sb, Li₃Sb at 2.3 Å", "on_the_relaxed_bare_face": "each element's outermost atom lies at a depth of 0.0 Å for Li and 0.1 Å for Sb", "hse06_gap_eV": 1.03, "r2scan_rvv10_gap_without_spin_orbit_coupling_eV": 1.08, "spin_orbit_coupling_included": true, "bare_ionisation_energy_eV": 4.42, "bare_electron_affinity_eV": 3.39}, "film": {"formula": "HfSiO4", "space_group": "I4_1/amd", "lattice_lengths_A": [6.557, 6.557, 5.963], "face": "(101)", "cells_in_the_ending": 1, "outer_planes_before_relaxing": "Hf, O₃ at 0.4 Å, SiO at 1.1 Å, SiO at 2.2 Å", "on_the_relaxed_bare_face": "each element's outermost atom lies at a depth of 0.0 Å for O, 0.2 Å for Hf and 0.7 Å for Si", "note": "The lattice lengths are the unstrained crystal's, and the bare levels the strained film's.", "hse06_gap_eV": 7.29, "r2scan_rvv10_gap_without_spin_orbit_coupling_eV": 6.06, "spin_orbit_coupling_included": true, "bare_ionisation_energy_eV": 7.45, "bare_electron_affinity_eV": 0.16}, "fit": "2 cells of HfSiO₄(101) on 2 of Li₃Sb(110), with [010] along [001], in 60.2 Å² and 200 atoms; the film is strained by +4.1% and −0.5% in the plane and −1.6% along its normal", "values": {"valence_offset_eV": -5.11, "conduction_offset_eV": 1.16, "work_of_separation_J_per_m2": 1.42, "shortest_distance_across_A": 1.83, "interface_dipole_eV": -2.08, "alignment": "straddling (type I), with the lower conduction edge in Li₃Sb and the higher valence edge in Li₃Sb"}, "standard_errors": {}, "definitions": {"valence_offset_eV": "The film's valence edge less the substrate's.", "conduction_offset_eV": "The film's conduction edge less the substrate's.", "work_of_separation_J_per_m2": "The energy to part the interface into two relaxed slabs, with the film still strained.", "shortest_distance_across_A": "The shortest distance between an atom of the substrate and one of the film.", "interface_dipole_eV": "How far joining raises the film's levels against the substrate's, from where a common vacuum level puts them."}, "search": ["the learned potential PET-MAD, with D3's dispersion, relaxed 32 placings, and has a work of separation of 1.65 J/m² for this one", "Li₃Sb ends, before relaxing and in one cell of its face, in Li₃Sb, Li₃Sb at 2.3 Å", "HfSiO₄ ends, before relaxing and in one cell of its face, in Hf, O₃ at 0.4 Å, SiO at 1.1 Å, SiO at 2.2 Å"], "other_endings": [], "bonding": "shortest distance across 1.83 Å (O–Li, the film's atom first); contacts within 1.17 times their covalent radii and 0.7 Å of both atoms' shortest: O–Li 11.6 per nm² at 1.83–2.09 Å, Si–Li 1.7 per nm² at 2.53 Å, Hf–Sb 3.3 per nm² at 2.93–2.98 Å", "structure": {"cell_A": [[0.0, 6.526, 0.0], [-9.229, 0.0, 0.0], [0.0, 0.0, 57.6]], "symbols": "Li Li Li Sb Li Li Li Sb Li Li Li Sb Li Li Li Sb Li Li Li Sb Li Li Li Sb Li Li Li Sb Li Li Li Sb Li Li Li Sb Li Li Li Sb Li Li Li Sb Li Li Li Sb Li Li Li Sb Li Li Li Sb Li Li Li Sb Li Li Li Sb Li Li Li Sb Li Li Li Sb Li Li Li Sb Li Li Li Sb Hf O O O O Si Si O O O O Hf Hf O O O O Si Si O O O O Hf Hf O O O O Si Si O O O O Hf Hf O O O O Si Si O O O O Hf Hf O O O O Si Si O O O O Hf Hf O O O O Si Si O O O O Hf Hf O O O O Si Si O O O O Hf Hf O O O O Si Si O O O O Hf Hf O O O O Si Si O O O O Hf Hf O O O O Si Si O O O O Hf", "substrate_atoms": 80, "positions_from_the_learned_potential_A": [[-2.3, 3.26, 7.27], [-4.61, 5.12, 6.95], [-4.61, 1.41, 6.94], [-2.3, 0.0, 7.0], [-4.62, 6.53, 9.28], [-2.31, 1.57, 9.3], [-2.31, 4.96, 9.3], [-4.61, 3.26, 9.17], [-2.31, 3.26, 11.56], [-4.61, 4.89, 11.56], [-4.61, 1.63, 11.56], [-2.31, 0.0, 11.56], [-4.61, 0.0, 13.87], [-2.31, 1.63, 13.87], [-2.31, 4.89, 13.87], [-4.61, 3.26, 13.87], [-2.31, 3.26, 16.18], [-4.61, 4.89, 16.18], [-4.61, 1.63, 16.18], [-2.31, 0.0, 16.18], [-4.61, 0.0, 18.49], [-2.31, 1.63, 18.49], [-2.31, 4.89, 18.49], [-4.61, 3.26, 18.49], [-2.31, 3.26, 20.79], [-4.61, 4.89, 20.79], [-4.61, 1.63, 20.79], [-2.31, 0.0, 20.79], [-4.61, 0.0, 23.1], [-2.31, 1.63, 23.1], [-2.31, 4.89, 23.1], [-4.61, 3.26, 23.1], [-2.35, 3.53, 26.0], [-4.82, 4.69, 25.37], [-4.62, 1.72, 25.22], [-2.37, 6.47, 25.34], [-4.48, 0.18, 27.14], [-2.43, 2.99, 29.5], [-4.15, 4.8, 29.74], [-4.55, 2.91, 27.71], [-6.91, 3.26, 7.27], [-9.22, 5.12, 6.95], [-9.22, 1.41, 6.94], [-6.92, 0.0, 7.0], [-0.0, 6.53, 9.28], [-6.92, 1.57, 9.3], [-6.92, 4.96, 9.3], [-9.23, 3.26, 9.17], [-6.92, 3.26, 11.56], [0.0, 4.89, 11.56], [0.0, 1.63, 11.56], [-6.92, 0.0, 11.56], [0.0, 0.0, 13.87], [-6.92, 1.63, 13.87], [-6.92, 4.89, 13.87], [0.0, 3.26, 13.87], [-6.92, 3.26, 16.18], [0.0, 4.89, 16.18], [0.0, 1.63, 16.18], [-6.92, 0.0, 16.18], [0.0, 0.0, 18.49], [-6.92, 1.63, 18.49], [-6.92, 4.89, 18.49], [0.0, 3.26, 18.49], [-6.92, 3.26, 20.79], [0.0, 4.89, 20.79], [0.0, 1.63, 20.79], [-6.92, 0.0, 20.79], [0.0, 0.0, 23.1], [-6.92, 1.63, 23.1], [-6.92, 4.89, 23.1], [0.0, 3.26, 23.1], [-7.03, 2.12, 27.02], [-9.13, 4.94, 25.35], [-0.07, 1.67, 25.43], [-6.88, 0.03, 25.35], [-1.14, 6.45, 27.87], [-8.65, 1.71, 29.7], [-6.89, 4.86, 27.52], [-0.13, 3.67, 27.72], [-6.25, 4.74, 50.48], [-5.95, 0.18, 50.66], [-5.96, 2.77, 50.66], [-4.21, 4.74, 50.24], [-8.25, 4.74, 49.86], [-0.71, 4.74, 49.94], [-4.27, 4.74, 48.66], [-5.95, 4.74, 48.49], [-0.9, 4.75, 48.27], [-3.53, 5.95, 47.87], [-3.52, 3.53, 47.87], [-7.93, 4.74, 47.56], [-2.2, 4.74, 46.54], [-6.56, 3.53, 46.19], [-6.55, 5.96, 46.19], [-9.18, 4.74, 45.92], [-4.15, 4.72, 45.42], [-5.78, 4.74, 45.42], [-0.18, 4.74, 44.32], [-1.82, 4.76, 44.33], [-6.01, 4.75, 43.82], [-4.06, 2.68, 43.51], [-4.04, 0.26, 43.53], [-3.71, 4.74, 43.23], [-7.3, 4.74, 42.17], [-2.35, 3.54, 41.89], [-2.36, 5.95, 41.87], [-5.01, 4.74, 41.58], [-9.2, 4.72, 41.07], [-1.61, 4.74, 41.08], [-5.23, 4.74, 39.98], [-6.87, 4.76, 39.98], [-1.83, 4.75, 39.48], [-4.5, 5.94, 39.16], [-4.48, 3.53, 39.19], [-8.77, 4.74, 38.89], [-3.12, 4.74, 37.82], [-7.4, 3.54, 37.55], [-7.41, 5.95, 37.53], [-0.83, 4.74, 37.24], [-5.02, 4.72, 36.73], [-6.66, 4.74, 36.74], [-1.05, 4.74, 35.63], [-2.69, 4.76, 35.64], [-6.87, 4.74, 35.13], [-4.9, 2.68, 34.83], [-4.88, 0.27, 34.86], [-4.6, 4.73, 34.56], [-8.15, 4.78, 33.53], [-3.24, 3.47, 33.12], [-3.32, 5.9, 33.07], [-5.96, 4.92, 32.9], [-0.85, 4.79, 32.48], [-2.5, 4.69, 32.35], [-6.09, 4.88, 31.28], [-7.74, 4.81, 31.19], [-2.55, 4.62, 30.71], [-5.43, 6.07, 30.37], [-5.31, 3.58, 30.75], [-0.39, 4.68, 30.41], [-1.64, 1.48, 50.48], [-1.34, 3.44, 50.66], [-1.34, 6.04, 50.66], [-8.82, 1.48, 50.24], [-3.64, 1.48, 49.86], [-5.33, 1.48, 49.94], [-8.88, 1.48, 48.66], [-1.33, 1.48, 48.49], [-5.51, 1.48, 48.27], [-8.15, 2.69, 47.87], [-8.14, 0.27, 47.87], [-3.32, 1.48, 47.56], [-6.82, 1.48, 46.54], [-1.95, 0.27, 46.19], [-1.94, 2.69, 46.19], [-4.57, 1.48, 45.92], [-8.76, 1.46, 45.42], [-1.17, 1.48, 45.42], [-4.79, 1.48, 44.32], [-6.43, 1.5, 44.33], [-1.39, 1.48, 43.82], [-8.67, 5.94, 43.51], [-8.65, 3.53, 43.53], [-8.33, 1.48, 43.23], [-2.69, 1.48, 42.17], [-6.96, 0.27, 41.89], [-6.97, 2.69, 41.87], [-0.39, 1.48, 41.58], [-4.58, 1.46, 41.07], [-6.22, 1.48, 41.08], [-0.62, 1.48, 39.98], [-2.25, 1.5, 39.98], [-6.45, 1.48, 39.48], [-9.11, 2.68, 39.16], [-9.09, 0.26, 39.19], [-4.15, 1.48, 38.89], [-7.74, 1.48, 37.82], [-2.78, 0.27, 37.55], [-2.8, 2.69, 37.53], [-5.44, 1.48, 37.24], [-0.41, 1.46, 36.73], [-2.04, 1.48, 36.74], [-5.67, 1.48, 35.63], [-7.31, 1.5, 35.64], [-2.25, 1.47, 35.12], [-0.26, 5.95, 34.86], [-0.31, 3.53, 34.82], [-9.21, 1.48, 34.56], [-3.55, 1.43, 33.52], [-7.91, 0.32, 33.13], [-7.87, 2.73, 33.15], [-1.36, 1.27, 32.83], [-5.45, 1.45, 32.48], [-7.09, 1.52, 32.39], [-1.49, 1.32, 31.22], [-3.13, 1.46, 31.0], [-7.19, 1.56, 30.77], [-0.78, 2.66, 30.67], [-0.8, 0.19, 30.23], [-5.13, 1.62, 30.35]], "relaxed_positions_A": [[-2.3, 3.26, 7.27], [-4.61, 5.12, 6.95], [-4.61, 1.41, 6.94], [-2.3, 0.0, 7.0], [-4.62, 6.53, 9.28], [-2.31, 1.57, 9.3], [-2.31, 4.96, 9.3], [-4.61, 3.26, 9.17], [-2.31, 3.26, 11.56], [-4.61, 4.89, 11.56], [-4.61, 1.63, 11.56], [-2.31, 0.0, 11.56], [-4.61, 0.0, 13.87], [-2.31, 1.63, 13.87], [-2.31, 4.89, 13.87], [-4.61, 3.26, 13.87], [-2.31, 3.26, 16.18], [-4.61, 4.89, 16.18], [-4.61, 1.63, 16.18], [-2.31, 0.0, 16.18], [-4.61, 0.0, 18.49], [-2.31, 1.63, 18.49], [-2.31, 4.89, 18.49], [-4.61, 3.26, 18.49], [-2.31, 3.26, 20.79], [-4.61, 4.89, 20.79], [-4.61, 1.63, 20.79], [-2.31, 0.0, 20.79], [-4.61, 0.0, 23.1], [-2.31, 1.63, 23.1], [-2.31, 4.89, 23.1], [-4.61, 3.26, 23.1], [-2.26, 3.47, 25.9], [-4.74, 4.77, 25.33], [-4.65, 1.73, 25.26], [-2.3, 6.49, 25.39], [-4.29, 0.18, 27.22], [-2.11, 2.68, 28.99], [-4.15, 4.7, 29.91], [-4.55, 2.85, 27.88], [-6.91, 3.26, 7.27], [-9.22, 5.12, 6.95], [-9.22, 1.41, 6.94], [-6.92, 0.0, 7.0], [-0.0, 6.53, 9.28], [-6.92, 1.57, 9.3], [-6.92, 4.96, 9.3], [-9.23, 3.26, 9.17], [-6.92, 3.26, 11.56], [0.0, 4.89, 11.56], [0.0, 1.63, 11.56], [-6.92, 0.0, 11.56], [0.0, 0.0, 13.87], [-6.92, 1.63, 13.87], [-6.92, 4.89, 13.87], [0.0, 3.26, 13.87], [-6.92, 3.26, 16.18], [0.0, 4.89, 16.18], [0.0, 1.63, 16.18], [-6.92, 0.0, 16.18], [0.0, 0.0, 18.49], [-6.92, 1.63, 18.49], [-6.92, 4.89, 18.49], [0.0, 3.26, 18.49], [-6.92, 3.26, 20.79], [0.0, 4.89, 20.79], [0.0, 1.63, 20.79], [-6.92, 0.0, 20.79], [0.0, 0.0, 23.1], [-6.92, 1.63, 23.1], [-6.92, 4.89, 23.1], [0.0, 3.26, 23.1], [-7.01, 2.06, 27.2], [-9.01, 4.79, 25.28], [0.02, 1.7, 25.31], [-6.89, 0.01, 25.51], [-0.35, 6.38, 27.27], [-8.73, 1.72, 29.88], [-6.72, 4.83, 27.66], [0.06, 3.71, 27.85], [-6.3, 4.78, 50.65], [-6.0, 0.22, 50.83], [-6.0, 2.81, 50.83], [-4.26, 4.78, 50.41], [-8.3, 4.78, 50.04], [-0.76, 4.78, 50.11], [-4.32, 4.78, 48.83], [-5.99, 4.77, 48.66], [-0.94, 4.78, 48.44], [-3.58, 5.99, 48.04], [-3.57, 3.57, 48.04], [-7.98, 4.78, 47.73], [-2.25, 4.78, 46.71], [-6.61, 3.57, 46.36], [-6.6, 5.99, 46.36], [-9.23, 4.78, 46.09], [-4.2, 4.76, 45.59], [-5.83, 4.78, 45.59], [-0.23, 4.78, 44.49], [-1.87, 4.79, 44.5], [-6.06, 4.78, 43.99], [-4.11, 2.72, 43.68], [-4.09, 0.3, 43.7], [-3.76, 4.77, 43.4], [-7.35, 4.78, 42.34], [-2.4, 3.57, 42.06], [-2.41, 5.99, 42.04], [-5.06, 4.78, 41.75], [-9.25, 4.76, 41.24], [-1.66, 4.78, 41.25], [-5.28, 4.78, 40.15], [-6.92, 4.79, 40.15], [-1.88, 4.78, 39.65], [-4.54, 5.98, 39.33], [-4.52, 3.56, 39.36], [-8.82, 4.77, 39.06], [-3.17, 4.78, 37.99], [-7.45, 3.57, 37.72], [-7.46, 5.99, 37.7], [-0.88, 4.78, 37.41], [-5.07, 4.76, 36.9], [-6.71, 4.78, 36.91], [-1.1, 4.78, 35.8], [-2.74, 4.79, 35.81], [-6.93, 4.77, 35.31], [-4.95, 2.72, 35.02], [-4.93, 0.3, 35.05], [-4.66, 4.77, 34.7], [-8.21, 4.81, 33.67], [-3.32, 3.53, 33.31], [-3.33, 5.94, 33.33], [-6.01, 4.95, 33.06], [-0.9, 4.76, 32.68], [-2.54, 4.74, 32.54], [-6.17, 4.89, 31.43], [-7.83, 4.83, 31.39], [-2.61, 4.79, 30.93], [-5.49, 6.08, 30.54], [-5.4, 3.58, 30.93], [-0.5, 4.75, 30.54], [-1.69, 1.51, 50.65], [-1.39, 3.48, 50.83], [-1.39, 6.07, 50.83], [-8.87, 1.51, 50.41], [-3.69, 1.51, 50.04], [-5.38, 1.51, 50.11], [-8.93, 1.51, 48.83], [-1.38, 1.51, 48.66], [-5.56, 1.52, 48.44], [-8.2, 2.72, 48.04], [-8.19, 0.31, 48.04], [-3.37, 1.52, 47.73], [-6.87, 1.52, 46.71], [-2.0, 0.31, 46.36], [-1.98, 2.73, 46.36], [-4.62, 1.51, 46.09], [-8.81, 1.49, 45.59], [-1.22, 1.52, 45.59], [-4.84, 1.51, 44.49], [-6.48, 1.53, 44.5], [-1.44, 1.52, 43.99], [-8.72, 5.98, 43.68], [-8.7, 3.56, 43.7], [-8.38, 1.51, 43.4], [-2.73, 1.52, 42.34], [-7.01, 0.31, 42.06], [-7.02, 2.73, 42.04], [-0.44, 1.51, 41.75], [-4.63, 1.49, 41.24], [-6.27, 1.52, 41.25], [-0.66, 1.51, 40.15], [-2.3, 1.53, 40.15], [-6.49, 1.52, 39.65], [-9.16, 2.72, 39.33], [-9.14, 0.3, 39.36], [-4.2, 1.51, 39.06], [-7.79, 1.52, 37.99], [-2.83, 0.31, 37.72], [-2.84, 2.73, 37.7], [-5.49, 1.51, 37.41], [-0.46, 1.49, 36.9], [-2.09, 1.52, 36.91], [-5.72, 1.51, 35.8], [-7.35, 1.53, 35.81], [-2.31, 1.51, 35.3], [-0.32, 5.98, 35.04], [-0.34, 3.56, 35.03], [-9.28, 1.52, 34.7], [-3.61, 1.48, 33.66], [-7.97, 0.35, 33.32], [-7.93, 2.76, 33.33], [-1.38, 1.4, 33.03], [-5.52, 1.48, 32.7], [-7.15, 1.54, 32.56], [-1.59, 1.4, 31.41], [-3.24, 1.42, 31.36], [-7.24, 1.57, 30.95], [-0.97, 2.72, 30.73], [-0.82, 0.25, 30.55], [-5.17, 1.62, 30.52]], "largest_force_eV_per_A": 0.072}, "notes_on_the_results": {"warnings": ["The joined cell has rearranged, moving an atom of Li in Li₃Sb by 2.9 Å, and another search could end elsewhere."]}, "run_times": ["structure search with the learned potential PET-MAD and D3 (200 atoms): 1,054 s on 16 vCPUs (AMD EPYC).", "r²SCAN+rVV10 potentials and edges of a bulk crystal in our DFT code, 2 runs (4 to 12 atoms): 6 to 7 s each on 16 vCPUs (AMD EPYC).", "HSE06 band edges of a bulk crystal in our DFT code, 2 runs (4 to 12 atoms): 6 to 29 s each on 16 vCPUs (AMD EPYC, Intel Xeon).", "r²SCAN+rVV10 relaxation of a slab in our DFT code, 3 runs (80 to 200 atoms): 21 to 1,780 s each on 16 vCPUs (AMD EPYC, Intel Xeon).", "r²SCAN+rVV10 single point of a slab in our DFT code, 3 runs (80 to 200 atoms): 18 to 171 s each on 16 vCPUs (AMD EPYC)."]}